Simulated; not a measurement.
{"material": "Pnma SrCaSi(001) on C2/c Y₂SiO₅(11-1)", "family": "junctions of semiconductors and insulators", "design": {"substrate": "Y2SiO5", "film": "SrCaSi", "fit": 1}, "method": "One abrupt interface between two stoichiometric slabs in vacuum, at 0 K, with the film strained to the substrate. Indices are on the axes of each space group's standard setting. Each crystal was relaxed beforehand in r²SCAN+rVV10 in VASP. The learned potential PET-MAD ranked its faces and endings, and with D3 chose the arrangement, and but for magnetic metals and some other magnets set the film's thinning and inner displacements and each slab's far face, which DFT holds as they are. r²SCAN+rVV10 in our DFT code (PAW, 480 eV, dipole correction) relaxed up to 6 Å on each side of the interface, and the same atoms of each slab alone, for up to three pairs of endings. The values are those of the pair with the highest work of separation less the cost of its two cuts, which is the potential's less what the bare slabs gain in DFT. Band edges are those of the unstrained bulk crystals in HSE06, plus any spin–orbit shift from r²SCAN in VASP, lined up by the atoms' potentials in each slab's middle, and followed to the interface along any field there.", "check_against_measurements": {"summary": "The valence offsets were compared with published measurements on 103 pairs, whatever face was measured, and the conduction offsets on 40, many of them derived from measured gaps. They were 0.91 and 0.93 eV off (root mean square). Half of the valence offsets were within 0.38 eV, but 19 missed by over 1 eV, and the worst by 3.9 eV. Sorted afterwards, those with a face that is said to be made neutral by a partly filled plane, or with a warning of a field, did no better than predicting no change, and those with a gap of over 6 eV were about 1.2 eV off. The work and the dipole are unchecked. About a fifth of the library was added after this comparison: most of its magnets, ordered alloys and semimetals, every crystal of over 24 atoms, and those with Pr, Nd or a noble gas.", "properties": {"valence offset": {"bar": "missed, with a mean error in a change of 0.92 eV, against a bar of 0.35 and 1.76 for predicting no change", "least_change_taken_as_resolved": "0.95 eV"}, "conduction offset": {"bar": "missed, with a mean error in a change of 0.70 eV, against a bar of 0.35 and 1.42 for predicting no change", "least_change_taken_as_resolved": "0.95 eV"}}}, "known_limit": "An outer plane is only partly filled on Y₂SiO₅(11-1) (which keeps YO₂ of a plane of YO₃). Such a face's bare levels may be far from a real surface's, and so may the line-up where the crystals hardly bond. The comparison with measurements didn't count these among its partly filled polar planes. Our DFT code often warns that a k-mesh, which is shifted off Γ, lacks the crystal's symmetry. For 107 bulk crystals with that warning, the HSE06 gaps were within 0.1 eV of VASP's. Its effect on the slabs is untested.", "warnings": ["Only those faces of Y₂SiO₅ that have small cells were tried, so it may have one of lower energy.", "Nothing tests whether the two crystals would react, or whether this interface could be grown. Other faces, endings or oxygen contents can give very different values."], "substrate": {"formula": "Y2SiO5", "space_group": "C2/c", "lattice_lengths_A": [14.412, 6.704, 10.377], "face": "(11-1)", "cells_in_the_ending": 1, "outer_planes_before_relaxing": "YO₂, YSiO₃ at 0.9 Å, Y₂O at 1.6 Å, O₂ at 2.1 Å", "hse06_gap_eV": 6.56, "r2scan_rvv10_gap_without_spin_orbit_coupling_eV": 5.42, "spin_orbit_coupling_included": true, "bare_ionisation_energy_eV": 6.91, "bare_electron_affinity_eV": 0.35}, "film": {"formula": "SrCaSi", "space_group": "Pnma", "lattice_lengths_A": [8.066, 4.911, 9.105], "face": "(001)", "cells_in_the_ending": 1, "outer_planes_before_relaxing": "Sr, CaSi at 0.8 Å, CaSi at 2.5 Å", "note": "The lattice lengths are the unstrained crystal's, and the bare levels the strained film's.", "hse06_gap_eV": 0.84, "r2scan_rvv10_gap_without_spin_orbit_coupling_eV": 0.67, "spin_orbit_coupling_included": true, "bare_ionisation_energy_eV": 2.58, "bare_electron_affinity_eV": 1.74}, "fit": "2 cells of SrCaSi(001) on 1 of Y₂SiO₅(11-1), with [100] along [1-10], in 75.9 Å² and 188 atoms; the film is strained by −1.3% and −3.0% in the plane and +1.8% along its normal", "values": {"valence_offset_eV": 5.03, "conduction_offset_eV": -0.69, "work_of_separation_J_per_m2": 1.24, "shortest_distance_across_A": 2.19, "interface_dipole_eV": 0.7, "alignment": "straddling (type I), with the lower conduction edge in SrCaSi and the higher valence edge in SrCaSi"}, "standard_errors": {}, "definitions": {"valence_offset_eV": "The film's valence edge less the substrate's.", "conduction_offset_eV": "The film's conduction edge less the substrate's.", "work_of_separation_J_per_m2": "The energy to part the interface into two relaxed slabs, with the film still strained.", "shortest_distance_across_A": "The shortest distance between an atom of the substrate and one of the film.", "interface_dipole_eV": "How far joining raises the film's levels against the substrate's, from where a common vacuum level puts them."}, "search": ["the learned potential PET-MAD, with D3's dispersion, relaxed 32 placings, and has a work of separation of 1.34 J/m² for this one", "Y₂SiO₅ ends, before relaxing and in one cell of its face, in YO₂, YSiO₃ at 0.9 Å, Y₂O at 1.6 Å, O₂ at 2.1 Å", "SrCaSi ends, before relaxing and in one cell of its face, in Sr, CaSi at 0.8 Å, CaSi at 2.5 Å"], "other_endings": [], "bonding": "shortest distance across 2.19 Å (Ca–O, the film's atom first); contacts within 1.17 times their covalent radii and 0.7 Å of both atoms' shortest: Ca–O 2.6 per nm² at 2.19–2.35 Å, Sr–O 7.9 per nm² at 2.60–2.87 Å, Si–Y 4.0 per nm² at 3.01–3.28 Å, Sr–Si 2.6 per nm² at 3.21–3.28 Å, Ca–Y 1.3 per nm² at 3.51 Å", "structure": {"cell_A": [[7.948, 0.0, 0.0], [-0.104, 9.545, 0.0], [0.0, 0.0, 60.48]], "symbols": "O O Y O O Y O Si O Y Y O O O Si O O Si O O O Y Y O Si O Y O O Y O O O O Y O O Y O Si O Y Y O O O Si O O Si O O O Y Y O Si O Y O O Y O O O O Y O O Y O Si O Y Y O O O Si O O Si O O O Y Y O Si O Y O O Y O O O O Y O O Y O Si O Y Y O O O Si O O Si O O O Y Y O Si O Y O O Y O O Sr Si Ca Ca Si Sr Sr Si Ca Ca Si Sr Sr Si Ca Ca Si Sr Sr Si Ca Ca Si Sr Sr Si Ca Ca Si Sr Sr Si Ca Ca Si Sr Sr Si Ca Ca Si Sr Sr Si Ca Ca Si Sr Sr Si Ca Ca Si Sr Sr Si Ca Ca Si Sr", "substrate_atoms": 128, "positions_from_the_learned_potential_A": [[3.55, 8.67, 7.86], [0.92, 3.66, 8.04], [4.08, 6.62, 8.18], [0.16, 1.09, 8.96], [2.62, 1.52, 8.64], [1.41, 8.83, 8.73], [5.45, 4.92, 8.66], [1.23, 2.33, 8.88], [2.19, 6.56, 9.07], [4.39, 0.55, 9.44], [0.46, 5.21, 9.5], [7.53, 7.51, 9.5], [4.87, 7.45, 10.01], [5.33, 2.5, 10.01], [5.3, 4.13, 10.06], [1.17, 2.96, 10.43], [2.55, 8.98, 10.56], [6.35, 7.93, 10.55], [6.09, 9.52, 10.77], [6.7, 4.43, 10.92], [4.0, 4.66, 10.9], [3.17, 6.75, 11.42], [7.22, 1.97, 11.32], [1.36, 5.56, 11.58], [2.29, 0.06, 12.05], [6.56, 7.28, 12.02], [2.39, 3.55, 12.16], [0.72, 0.31, 12.21], [3.17, 1.41, 12.21], [7.48, 5.4, 12.83], [2.82, 8.43, 12.97], [0.4, 3.33, 13.1], [6.28, 1.48, 13.33], [3.73, 5.92, 13.49], [7.01, 8.9, 13.57], [3.51, 3.38, 14.18], [5.94, 4.47, 14.18], [4.28, 1.24, 14.21], [0.18, 7.06, 14.29], [4.36, 4.74, 14.42], [5.17, 8.8, 14.79], [7.34, 2.8, 14.98], [3.34, 7.6, 15.03], [2.6, 0.2, 15.34], [7.85, 0.33, 15.5], [0.32, 4.82, 15.69], [0.21, 6.44, 15.8], [4.05, 5.29, 15.94], [5.45, 1.88, 16.06], [1.34, 0.72, 16.2], [1.23, 2.35, 16.3], [1.64, 6.84, 16.49], [6.89, 6.97, 16.65], [6.05, 9.11, 16.96], [2.15, 4.36, 17.02], [4.22, 7.9, 17.21], [5.13, 2.43, 17.57], [1.37, 0.11, 17.7], [5.22, 5.93, 17.79], [3.56, 2.69, 17.81], [5.99, 3.79, 17.82], [2.38, 7.8, 18.42], [5.77, 1.24, 18.5], [3.21, 5.69, 18.66], [1.16, 3.86, 18.92], [6.56, 8.31, 19.09], [2.0, 1.74, 19.16], [6.33, 5.76, 19.77], [0.82, 6.86, 19.77], [7.1, 3.62, 19.8], [3.01, 9.44, 19.88], [7.19, 7.12, 20.01], [0.16, 1.64, 20.38], [2.22, 5.19, 20.57], [6.28, 0.44, 20.62], [5.43, 2.58, 20.93], [2.73, 2.71, 21.09], [3.15, 7.2, 21.28], [3.04, 8.83, 21.39], [6.87, 7.67, 21.53], [0.33, 4.26, 21.65], [4.17, 3.11, 21.79], [4.06, 4.73, 21.9], [4.47, 9.22, 22.08], [1.77, 9.35, 22.25], [1.03, 1.95, 22.55], [4.98, 6.75, 22.61], [7.15, 0.74, 22.8], [0.01, 4.81, 23.16], [4.19, 2.49, 23.3], [0.1, 8.31, 23.38], [6.39, 5.07, 23.4], [0.87, 6.17, 23.41], [5.31, 0.65, 24.01], [0.65, 3.63, 24.09], [6.04, 8.07, 24.25], [3.96, 6.25, 24.52], [1.58, 1.12, 24.65], [4.86, 4.13, 24.66], [1.36, 8.05, 25.22], [3.67, 9.38, 25.7], [1.97, 5.91, 25.38], [6.01, 2.21, 25.69], [2.04, 9.46, 25.55], [3.02, 3.96, 25.88], [5.12, 7.49, 26.18], [1.16, 2.78, 26.26], [0.34, 4.89, 26.84], [5.67, 5.23, 26.4], [6.0, 9.53, 27.2], [6.19, 1.61, 27.2], [1.62, 0.34, 27.03], [3.22, 6.49, 27.25], [6.89, 5.39, 27.52], [6.81, 7.02, 27.78], [7.63, 2.0, 27.88], [5.01, 2.18, 28.19], [4.0, 4.27, 27.9], [0.03, 8.9, 28.51], [2.35, 2.87, 28.24], [2.91, 6.94, 28.81], [6.19, 4.66, 28.78], [3.47, 0.6, 28.19], [1.4, 7.34, 29.07], [3.94, 8.18, 29.11], [0.88, 2.45, 29.77], [3.45, 5.62, 29.66], [1.96, 0.62, 29.65], [4.97, 9.44, 52.62], [3.26, 7.05, 51.76], [0.32, 7.05, 51.71], [2.42, 9.43, 50.25], [7.33, 9.44, 50.05], [5.19, 7.05, 49.32], [1.18, 7.05, 48.01], [3.38, 9.44, 47.35], [6.43, 9.43, 47.0], [4.1, 7.05, 45.66], [7.15, 7.05, 45.32], [1.44, 9.44, 44.67], [5.41, 9.44, 43.36], [3.18, 7.05, 42.72], [0.13, 7.05, 42.37], [2.46, 9.43, 41.03], [7.36, 9.43, 40.68], [5.12, 7.04, 40.04], [1.14, 7.05, 38.73], [3.38, 9.44, 38.08], [6.43, 9.43, 37.73], [4.1, 7.05, 36.4], [7.15, 7.05, 36.05], [1.47, 9.38, 35.41], [5.31, 9.46, 33.98], [3.13, 7.12, 33.59], [0.06, 7.14, 33.1], [2.44, 9.19, 31.52], [7.07, 9.52, 31.32], [5.73, 6.7, 30.31], [5.02, 4.67, 52.62], [3.32, 2.27, 51.76], [0.37, 2.27, 51.71], [2.47, 4.66, 50.25], [7.39, 4.66, 50.05], [5.24, 2.28, 49.32], [1.23, 2.28, 48.01], [3.44, 4.67, 47.35], [6.49, 4.66, 47.0], [4.15, 2.28, 45.66], [7.2, 2.28, 45.32], [1.49, 4.67, 44.67], [5.47, 4.67, 43.36], [3.23, 2.27, 42.72], [0.18, 2.28, 42.37], [2.51, 4.66, 41.03], [7.41, 4.66, 40.68], [5.17, 2.27, 40.04], [1.2, 2.27, 38.73], [3.44, 4.67, 38.08], [6.49, 4.66, 37.73], [4.15, 2.28, 36.4], [7.2, 2.28, 36.05], [1.45, 4.69, 35.3], [5.48, 4.67, 34.12], [3.28, 2.31, 33.23], [0.27, 2.16, 33.23], [2.53, 5.0, 31.75], [7.59, 4.54, 31.84], [5.44, 2.56, 30.8]], "relaxed_positions_A": [[3.55, 8.67, 7.86], [0.92, 3.66, 8.04], [4.08, 6.62, 8.18], [0.16, 1.09, 8.96], [2.62, 1.52, 8.64], [1.41, 8.83, 8.73], [5.45, 4.92, 8.66], [1.23, 2.33, 8.88], [2.19, 6.56, 9.07], [4.39, 0.55, 9.44], [0.46, 5.21, 9.5], [7.53, 7.51, 9.5], [4.87, 7.45, 10.01], [5.33, 2.5, 10.01], [5.3, 4.13, 10.06], [1.17, 2.96, 10.43], [2.55, 8.98, 10.56], [6.35, 7.93, 10.55], [6.09, 9.52, 10.77], [6.7, 4.43, 10.92], [4.0, 4.66, 10.9], [3.17, 6.75, 11.42], [7.22, 1.97, 11.32], [1.36, 5.56, 11.58], [2.29, 0.06, 12.05], [6.56, 7.28, 12.02], [2.39, 3.55, 12.16], [0.72, 0.31, 12.21], [3.17, 1.41, 12.21], [7.48, 5.4, 12.83], [2.82, 8.43, 12.97], [0.4, 3.33, 13.1], [6.28, 1.48, 13.33], [3.73, 5.92, 13.49], [7.01, 8.9, 13.57], [3.51, 3.38, 14.18], [5.94, 4.47, 14.18], [4.28, 1.24, 14.21], [0.18, 7.06, 14.29], [4.36, 4.74, 14.42], [5.17, 8.8, 14.79], [7.34, 2.8, 14.98], [3.34, 7.6, 15.03], [2.6, 0.2, 15.34], [7.85, 0.33, 15.5], [0.32, 4.82, 15.69], [0.21, 6.44, 15.8], [4.05, 5.29, 15.94], [5.45, 1.88, 16.06], [1.34, 0.72, 16.2], [1.23, 2.35, 16.3], [1.64, 6.84, 16.49], [6.89, 6.97, 16.65], [6.05, 9.11, 16.96], [2.15, 4.36, 17.02], [4.22, 7.9, 17.21], [5.13, 2.43, 17.57], [1.37, 0.11, 17.7], [5.22, 5.93, 17.79], [3.56, 2.69, 17.81], [5.99, 3.79, 17.82], [2.38, 7.8, 18.42], [5.77, 1.24, 18.5], [3.21, 5.69, 18.66], [1.16, 3.86, 18.92], [6.56, 8.31, 19.09], [2.0, 1.74, 19.16], [6.33, 5.76, 19.77], [0.82, 6.86, 19.77], [7.1, 3.62, 19.8], [3.01, 9.44, 19.88], [7.19, 7.12, 20.01], [0.16, 1.64, 20.38], [2.22, 5.19, 20.57], [6.28, 0.44, 20.62], [5.43, 2.58, 20.93], [2.73, 2.71, 21.09], [3.15, 7.2, 21.28], [3.04, 8.83, 21.39], [6.87, 7.67, 21.53], [0.33, 4.26, 21.65], [4.17, 3.11, 21.79], [4.06, 4.73, 21.9], [4.47, 9.22, 22.08], [1.77, 9.35, 22.25], [1.03, 1.95, 22.55], [4.98, 6.75, 22.61], [7.15, 0.74, 22.8], [0.01, 4.81, 23.16], [4.19, 2.49, 23.3], [0.1, 8.31, 23.38], [6.39, 5.07, 23.4], [0.87, 6.17, 23.41], [5.31, 0.65, 24.01], [0.65, 3.63, 24.09], [6.04, 8.07, 24.25], [3.95, 6.24, 24.47], [1.55, 1.11, 24.62], [4.86, 4.14, 24.69], [1.33, 8.06, 25.23], [3.68, 9.34, 25.55], [1.96, 5.9, 25.38], [6.04, 2.26, 25.61], [2.06, 9.46, 25.54], [3.02, 3.93, 25.87], [5.1, 7.54, 26.23], [1.17, 2.77, 26.28], [0.33, 4.88, 26.84], [5.66, 5.25, 26.4], [6.06, 9.56, 27.05], [6.21, 1.64, 27.12], [1.72, 0.41, 27.02], [3.19, 6.41, 27.17], [6.89, 5.41, 27.52], [6.81, 7.04, 27.77], [7.62, 2.02, 27.85], [5.0, 2.22, 28.07], [3.99, 4.29, 27.9], [0.02, 8.98, 28.49], [2.34, 2.91, 28.31], [2.91, 6.97, 28.7], [6.18, 4.67, 28.79], [3.44, 0.68, 28.34], [1.43, 7.43, 28.96], [4.02, 8.17, 28.77], [0.82, 2.54, 29.83], [3.44, 5.7, 29.62], [1.86, 0.63, 29.7], [4.84, 9.55, 52.62], [3.14, 7.16, 51.77], [0.19, 7.16, 51.72], [2.29, 9.55, 50.26], [7.21, 9.55, 50.05], [5.06, 7.16, 49.32], [1.05, 7.16, 48.02], [3.26, 9.55, 47.35], [6.31, 9.55, 47.0], [3.97, 7.16, 45.67], [7.02, 7.16, 45.32], [1.31, 9.55, 44.67], [5.29, 9.55, 43.37], [3.05, 7.16, 42.72], [-0.0, 7.16, 42.37], [2.33, 9.55, 41.03], [7.23, 9.55, 40.68], [4.99, 7.15, 40.04], [1.02, 7.16, 38.73], [3.26, 9.55, 38.09], [6.31, 9.55, 37.74], [3.97, 7.16, 36.4], [7.02, 7.16, 36.05], [1.34, 9.47, 35.51], [5.17, 9.58, 33.95], [2.98, 7.27, 33.62], [-0.06, 7.26, 33.1], [2.29, 9.38, 31.66], [6.94, 9.67, 31.24], [5.72, 6.79, 30.26], [4.9, 4.78, 52.62], [3.19, 2.39, 51.77], [0.24, 2.39, 51.72], [2.34, 4.77, 50.26], [7.26, 4.78, 50.05], [5.11, 2.39, 49.32], [1.1, 2.39, 48.02], [3.31, 4.78, 47.35], [6.36, 4.77, 47.0], [4.02, 2.39, 45.67], [7.07, 2.39, 45.32], [1.37, 4.78, 44.67], [5.34, 4.78, 43.37], [3.1, 2.39, 42.72], [0.05, 2.39, 42.37], [2.39, 4.77, 41.03], [7.28, 4.77, 40.68], [5.04, 2.38, 40.04], [1.07, 2.38, 38.73], [3.31, 4.78, 38.09], [6.36, 4.77, 37.74], [4.02, 2.39, 36.4], [7.07, 2.39, 36.05], [1.33, 4.82, 35.27], [5.37, 4.8, 34.12], [3.15, 2.47, 33.12], [0.13, 2.26, 33.26], [2.44, 5.19, 31.68], [7.54, 4.66, 31.85], [5.39, 2.74, 30.76]], "largest_force_eV_per_A": 0.079}, "run_times": ["structure search with the learned potential PET-MAD and D3 (188 atoms): 662 s on 16 vCPUs (AMD EPYC).", "r²SCAN+rVV10 potentials and edges of a bulk crystal in our DFT code, 2 runs (12 to 32 atoms): 6 to 22 s each on 16 vCPUs (AMD EPYC, Intel Xeon).", "HSE06 band edges of a bulk crystal in our DFT code (32 atoms): 7 s on 60 vCPUs (AMD EPYC).", "HSE06 band edges of a bulk crystal in our DFT code (12 atoms): 9 s on 16 vCPUs (AMD EPYC).", "r²SCAN+rVV10 relaxation of a slab in our DFT code, 3 runs (60 to 188 atoms): 34 to 1,306 s each on 16 vCPUs (AMD EPYC, Intel Xeon).", "r²SCAN+rVV10 single point of a slab in our DFT code, 3 runs (60 to 188 atoms): 29 to 348 s each on 16 vCPUs (AMD EPYC, Intel Xeon)."]}